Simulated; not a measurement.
{"formula": "RaSr2O3", "space_group": "P-3m1", "property": "Bader charges", "method": {"name": "r²SCAN, with Bader's analysis of the density", "program": "our DFT code", "known_error": "In our tests on over 100 crystals, our DFT code's and VASP's mean charges of an element differed by 0.01 e in the median, and by about 0.3 e at most, in perchlorates, where our DFT code's match a calculation with all the electrons."}, "notes": ["A Bader charge is not an oxidation state: in a salt it's usually smaller, and in an alloy it also counts how the atoms share the space.", "Our own script averages the atoms' charges, and gives any maximum of the density on a bond between two like atoms of a non-metal or metalloid to those atoms.", "The values leave out spin–orbit coupling.", "The remaining notes are on the crystal's structure and ground state.", "Nearly all the compounds of Ra from which the hull is built are copies of like elements' compounds, so a missing competing phase is likelier than usual.", "The gap in r²SCAN is typically 20 to 30% too narrow, by our tests."], "structure": {"cell": {"a": 3.769, "c": 9.33}, "sites": [["Ra", "1a", 0, 0, 0], ["Sr", "2d", "1/3", "2/3", 0.3438], ["O", "1b", 0, 0, 0.5], ["O", "2d", "1/3", "2/3", 0.8121]], "relaxed_in": "r²SCAN", "starting_structure": "a guess, made by putting other elements into another crystal's structure, with its cell estimated from like compounds, by learned potentials and a fit to DFT's volumes"}, "values": {"mean_charges_e": {"Ra": 1.5, "Sr": 1.54, "O": -1.53}, "mean_basin_volumes_Å3": {"Ra": 26.6, "Sr": 17.6, "O": 17.7}}, "ground_state": {"method": "r²SCAN", "program": "our DFT code", "energy_above_hull_meV_per_atom": 43, "magnetic_order": "none"}, "run_times": {"this_property": ["Our DFT code, r²SCAN single point with Bader charges (6 atoms, 400 k-points): 11 s on 4 vCPUs (Intel Xeon)."]}}